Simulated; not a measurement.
{"subject": "a clean grain boundary", "material": "C (diamond)", "boundary": "Σ13 (320)[001] symmetric tilt boundary", "method": "Plane-wave PAW DFT in our DFT code, at 0 K, without vibrations or spin–orbit coupling. The cell is a periodic bicrystal of 80 atoms, with two equivalent boundaries about 10 Å apart. r²SCAN relaxed its atoms (to 0.01 eV/Å, from a shaken start in place of the program's test for saddles) and its third vector, with the other two held at r²SCAN's bulk lattice. The boundary's energy is the bicrystal's excess over the perfect crystal, on the same k-points in the plane. The work of separation is the energy to part one boundary into two faces in 2 times its repeat, so it has no plastic work and no larger reconstruction. The faces are as the cut leaves them, and may keep part of the boundary. They may also be rough, or rebuild within that repeat as they relax. r²SCAN relaxed the faces on a coarser mesh, and their energy is on one as fine as the bicrystal's. Wherever its k-points in the plane aren't the bicrystal's, the work counts from a further single point of the bicrystal on them. The values in HSE06 and PBEsol are single points on r²SCAN's structures, scaled evenly to each method's own bulk volume. The bicrystal's mesh has 20 k-points (12 in HSE06), a Gaussian smearing of 0.01 eV is extrapolated to none, and the smooth cutoff's middle is 450 eV in r²SCAN, 390 eV in HSE06 and 450 eV in PBEsol. The search for lower electronic states was on for these energies.", "search": "Potentials only proposed the structures. 1,863 trials, many with annealing, varied the grains' slide and the boundary's number of atoms, in repeats of up to 2 coincidence cells. Most ran on Tersoff's and Kumagai's potentials for silicon, scaled to this lattice, and the learned potential PET-MAD ranked the best. The first two searches, which were independent, did not end on the same energy. No other form came close on the potential, and r²SCAN relaxed this one. The cut is the weakest that the potential found in 844 trials, in the boundary's own repeat and a larger one. It tried flat and wavy cuts, and others from annealing which side each atom goes to, on a fitted count of broken bonds.", "lab_check": "Our energies of semiconductors' boundaries have no lab check, as we found no usable measurement in Si or Ge.", "our_tests": "These are of samples from all our crystals. Of 62 boundaries searched again, about three times as long and from other seeds, 4 fell by 3 to 5% in energy and no other by over 1%. In 30, grains 1.7 times as thick changed the energy by 1.3% on average (at most 6.5%), and the excess volume by 0.03 Å (10% of its mean). Relaxing 13 again, with no symmetry and the program's own tolerances and test for saddles, left 12 within 0.5%, while one grain of the other transformed. On six, VASP's r²SCAN was within 3% of our DFT code's in the work of separation, and in the energy within 4%, or 0.003 J/m² for a twin of 0.02.", "doubts": ["Its work of separation is an upper bound, as a larger repeat or a further search may find a weaker cut."], "geometry": {"relation": "The upper grain is the lower one turned by 180° about the boundary's normal.", "disorientation_deg": 22.6, "lower_grain's_directions": {"x": "[001]", "y": "[2-30]"}, "r²SCAN_lattice_constants_A": [3.56, 3.56, 3.56], "in_series": ["symmetric tilt about [001], at 67.4° (the tilt angle, which is 0° on (100))"]}, "boundary_energy_J_m2": {"r²SCAN": 3.845, "HSE06": 3.931, "PBEsol": 3.684}, "work_of_separation_J_m2": {"r²SCAN": 6.17, "HSE06": 6.95, "PBEsol": 6.8}, "agreement": "The methods agree on the sign of the boundary's energy, and span 6% of r²SCAN's value. The methods agree on the sign of the work of separation, and span 13% of r²SCAN's value.", "r²SCAN_plain_faces": {"about": "r²SCAN relaxed the perfect crystal's slab, 14 Å thick or more and in its smallest repeat, at the flat cut on this plane that the potential found weakest. Where the grains' planes differ, it's the mean of their two slabs. They weren't rebuilt, and here lie well above the faces that the boundary's own cut leaves. The work to those faces is the work of that cleaving less the boundary's energy.", "work_of_cleaving_the_perfect_crystal_J_m2": 11.76, "work_of_separation_to_those_faces_J_m2": 7.92}, "r²SCAN_form": {"about": "A bond joins atoms within 1.93 Å. An atom is disturbed if its nearest shells, of twelve or more atoms, lie, as a root mean square, over a tenth of the shortest bond from their places in either grain. A hole's radius is the distance from its middle to the nearest nucleus. Counts are for one boundary.", "excess_volume_A3_per_A2": 0.07, "repeat_in_coincidence_cells": 1, "repeat's_area_A2": 22.8, "the_boundary's_plane_is": "no mirror or glide plane", "disturbed_atoms_per_nm2": 74.4, "net_bonds_missing_per_nm2": 0.0, "bonds_cut_in_separation_per_nm2": 30.6, "shortest_distances_A": {"bicrystal": {"C–C": 1.47}, "bulk": {"C–C": 1.54}}, "roomiest_hole's_radius_A": {"bicrystal": 1.69, "bulk": 1.54}}, "r²SCAN_sites": {"about": "The 11 most disturbed of the boundary's unlike sites, and then the bulk's.", "columns": ["element", "height_over_the_boundary_A", "in_each_repeat", "bonds", "shortest_bond_A", "mean_bond_A", "voronoi_volume_A3", "bader_charge_e"], "rows": [["C", 0.0, 1, 4, 1.5, 1.55, 5.8, -0.02], ["C", 0.5, 2, 4, 1.47, 1.51, 5.4, -0.03], ["C", 1.24, 2, 4, 1.5, 1.54, 5.7, 0.03], ["C", 0.84, 2, 4, 1.52, 1.64, 6.7, -0.03], ["C", 0.62, 2, 4, 1.48, 1.51, 5.3, 0.03], ["C", 0.69, 2, 4, 1.5, 1.57, 6.0, 0.0], ["C", 1.66, 2, 4, 1.47, 1.52, 5.3, 0.02], ["C", 2.16, 2, 4, 1.52, 1.57, 5.9, 0.0], ["C", 2.47, 2, 4, 1.54, 1.56, 5.8, 0.0], ["C", 1.98, 2, 4, 1.52, 1.54, 5.6, 0.01], ["C", 1.82, 2, 4, 1.52, 1.55, 5.6, -0.02], ["C", "bulk", null, 4, 1.54, 1.54, 5.6, 0.0]]}, "band_edges_eV": {"about": "The bicrystal's levels are of its sampled k-points alone, which can miss their extremes by tenths of an eV, and a level within about 0.05 eV of an edge can't be told from it. The grains' edges are the perfect crystal's, aligned by the potentials at the atoms in their middles, and where the grains differ, the edge nearer to midgap is taken, and their offset alone narrows the cell's gap. A level beyond its edge, or a gap wider than the crystal's, comes from that sampling or the thin grains, and means only that no level was found in the gap there.", "r²SCAN": {"gap": 3.77, "the_perfect_crystal's_gap": 4.36, "highest_filled_level_over_the_valence_edge": -0.08, "lowest_empty_level_over_the_conduction_edge": -0.67}, "HSE06": {"gap": 4.79, "the_perfect_crystal's_gap": 5.36, "highest_filled_level_over_the_valence_edge": -0.09, "lowest_empty_level_over_the_conduction_edge": -0.66}, "PBEsol": {"gap": 3.47, "the_perfect_crystal's_gap": 4.04, "highest_filled_level_over_the_valence_edge": -0.07, "lowest_empty_level_over_the_conduction_edge": -0.65}}, "r²SCAN_structure": {"about": "The relaxed bicrystal, in Cartesian Å. One boundary lies at z = 9.95, and the other at about 0.", "cell": [[3.56, 0.0, 0.0], [1.78, 6.418, 0.0], [0.0, 0.0, 19.891]], "atoms": ["C 4.45 4.54 0.00", "C 3.23 5.46 0.50", "C 2.25 0.28 0.62", "C 1.36 1.49 0.69", "C 2.29 2.71 0.84", "C 1.49 3.95 1.24", "C 2.37 5.16 1.66", "C 3.21 0.01 1.82", "C 0.53 1.25 1.98", "C 3.21 2.47 2.16", "C 4.11 3.69 2.47", "C 3.24 4.92 2.82", "C 4.11 6.18 3.04", "C 1.43 1.00 3.23", "C 2.32 2.23 3.44", "C 1.44 3.45 3.73", "C 2.33 4.68 4.02", "C 5.01 5.92 4.25", "C 0.55 0.75 4.47", "C 3.22 1.99 4.69", "C 4.11 3.21 4.97", "C 3.22 4.43 5.25", "C 4.11 5.67 5.48", "C 1.45 0.49 5.69", "C 2.33 1.74 5.92", "C 1.44 2.97 6.22", "C 2.32 4.19 6.50", "C 4.99 5.42 6.72", "C 0.55 0.24 6.91", "C 3.24 1.49 7.12", "C 4.11 2.73 7.48", "C 3.21 3.95 7.78", "C 4.09 5.17 7.97", "C 3.21 6.41 8.12", "C 2.37 1.26 8.29", "C 1.49 2.47 8.71", "C 2.29 3.71 9.11", "C 4.92 4.93 9.26", "C 2.25 6.14 9.33", "C 3.23 0.96 9.45", "C 0.89 1.87 9.95", "C 2.11 0.96 10.44", "C 3.09 6.14 10.56", "C 3.98 4.93 10.63", "C 3.05 3.71 10.78", "C 3.85 2.47 11.18", "C 2.97 1.26 11.60", "C 2.13 6.41 11.77", "C 4.81 5.17 11.92", "C 2.13 3.95 12.11", "C 1.23 2.73 12.41", "C 2.10 1.49 12.77", "C 1.23 0.24 12.98", "C 3.91 5.42 13.17", "C 3.02 4.19 13.39", "C 3.90 2.97 13.67", "C 3.01 1.74 13.97", "C 0.33 0.49 14.20", "C 4.79 5.67 14.41", "C 2.12 4.43 14.64", "C 1.23 3.21 14.92", "C 2.12 1.99 15.20", "C 1.23 0.75 15.43", "C 3.89 5.92 15.64", "C 3.01 4.68 15.87", "C 3.90 3.45 16.17", "C 3.02 2.23 16.45", "C 0.35 1.00 16.66", "C 4.79 6.18 16.85", "C 2.10 4.92 17.07", "C 1.23 3.69 17.42", "C 2.13 2.47 17.73", "C 1.25 1.25 17.91", "C 2.13 0.01 18.07", "C 2.97 5.16 18.24", "C 3.85 3.95 18.65", "C 3.05 2.71 19.06", "C 0.42 1.49 19.20", "C 3.09 0.28 19.27", "C 2.11 5.46 19.40"]}, "notes_on_the_results": {"doubts": ["In r²SCAN, HSE06 and PBEsol the cleaved cell is spin-polarised."]}, "run_times": ["search for the boundary's low forms, on Tersoff's potential for silicon (in LAMMPS) and the learned potential PET-MAD, 2 runs: 534 to 688 s each on 16 vCPUs (Intel Xeon).", "search for the boundary's low forms, on Kumagai's potential for silicon (in LAMMPS) and the learned potential PET-MAD, 2 runs: 613 to 716 s each on 16 vCPUs (AMD EPYC, Intel Xeon).", "r²SCAN relaxation of the bulk, in our DFT code (2 atoms): 4 s on 16 vCPUs (AMD EPYC).", "r²SCAN relaxation of one form of the boundary, with single points of it and of the perfect crystal, in our DFT code (80 atoms): 26 s on 16 vCPUs (AMD EPYC).", "r²SCAN single points of the bicrystal and the perfect crystal, in our DFT code (80 atoms): 66 s on 16 vCPUs (AMD EPYC).", "search for the weakest cut, on the learned potential PET-MAD, 2 runs (80 to 160 atoms): 78 to 179 s each on 16 vCPUs (AMD EPYC).", "r²SCAN relaxation and single point of the cleaved cell, in our DFT code, 2 runs (80 atoms): 333 to 1,258 s each on 16 vCPUs (AMD EPYC, Intel Xeon).", "search for the weakest cut, by annealing on broken bonds and then on the learned potential PET-MAD, 2 runs (80 to 160 atoms): 210 to 512 s each on 16 vCPUs (AMD EPYC, Intel Xeon).", "r²SCAN relaxation and single point of the cleaved cell, in our DFT code, 2 runs (58 to 160 atoms): 28 to 55 s each on one H100.", "r²SCAN single point of the bicrystal, on the k-points of its wider cleaved cell, in our DFT code (80 atoms): 7 s on one H100.", "HSE06 relaxation of the bulk, in our DFT code (2 atoms): 16 s on 16 vCPUs (AMD EPYC).", "HSE06 single points of the bicrystal and the perfect crystal, in our DFT code (80 atoms): 21 s on one H100.", "HSE06 single point of the cleaved cell, in our DFT code (160 atoms): 67 s on one H100.", "PBEsol relaxation of the bulk, in our DFT code (2 atoms): 5 s on 16 vCPUs (AMD EPYC).", "PBEsol single points of the bicrystal and the perfect crystal, in our DFT code (80 atoms): 10 s on one H100.", "PBEsol single point of the cleaved cell, in our DFT code (160 atoms): 22 s on one H100.", "PBEsol single point of the bicrystal, on the k-points of its wider cleaved cell, in our DFT code (80 atoms): 12 s on one H100.", "search for the perfect crystal's weakest flat cut, on the learned potential PET-MAD (58 atoms): 23 s on 8 vCPUs (AMD EPYC)."]}